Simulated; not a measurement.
{"material": "Pm-3m NiAl(110) on P2₁/m TiS₃(001)", "family": "metals on semiconductors and insulators", "design": {"substrate": "TiS3", "film": "NiAl", "fit": 1}, "method": "One abrupt interface between two stoichiometric slabs in vacuum, at 0 K, with the film strained to the substrate. Indices are on the axes of each space group's standard setting. Each crystal was relaxed beforehand in r²SCAN+rVV10 in VASP. The learned potential PET-MAD ranked its faces and endings, and with D3 chose the arrangement, and but for magnetic metals and some other magnets set the film's thinning and inner displacements and each slab's far face, which DFT holds as they are. r²SCAN+rVV10 in our DFT code (PAW, 480 eV, dipole correction) relaxed up to 6 Å on each side of the interface, and the same atoms of each slab alone, for up to three pairs of endings. The values are those of the pair with the highest work of separation less the cost of its two cuts, which is the potential's less what the bare slabs gain in DFT. Band edges are those of the unstrained bulk crystals in HSE06, plus any spin–orbit shift from r²SCAN in VASP, lined up by the atoms' potentials in each slab's middle, and followed to the interface along any field there.", "check_against_measurements": {"summary": "The barriers were compared with published measurements on 249 pairs, whatever face was measured and with a pair's two barriers related by its measured gap, and were 0.45 eV off for electrons and 0.53 for holes (root mean square), with the largest misses on wide gaps. Their differences between two substrates under one metal beat predicting none, though for electrons only narrowly without the gaps of over 5 eV, but those between two metals on one substrate didn't: they were 0.44 eV off against 0.38, though 70% of those measured at 0.2 eV or more had the right sign. The works were compared with those of 62 pairs, mostly from liquid drops on ceramics or glass and then raised by 28% (the median by which the solid metals' calculated surface energies exceed their liquids' measured surface tensions), and were 0.76 J/m² too high on average, most of all on nitrides, SiC and diamond, and their differences were worse than predicting none (1.04 against 0.54 J/m²). The dipole is unchecked. Where two metals' barriers were calculated to differ by 0.65 eV or more, the measured difference was typically a third of that, so a ranking of metals is the calculation's, and may not hold in real contacts. The 25 electron barriers that were calculated at 0.6 eV or less, with 1.5 eV or more for holes, were 0.5 eV too low on average. About a fifth of the library was added after this comparison: most of its magnets, ordered alloys and semimetals, every crystal of over 24 atoms, and those with Pr, Nd or a noble gas. Eleven electron barriers with those metals, seven of them Cr's, were then 0.77 eV off, or 0.43 without Cr on BN, which was 2.2 eV too low. Three more were stopped unfinished.", "properties": {"electron barrier": {"bar": "missed, with an error in a change of substrate of 0.63 eV, against a bar of 0.40 and 1.31 for predicting no change", "least_change_taken_as_resolved": "0.65 eV"}, "hole barrier": {"bar": "missed, with an error in a change of substrate of 0.80 eV, against a bar of 0.40 and 1.71 for predicting no change", "least_change_taken_as_resolved": "0.8 eV"}}, "failed": {"a barrier's change between two metals on one substrate": "an error of 0.44 eV, against a bar of 0.40 and 0.38 for predicting no change", "work of separation": "an error in a change of 1.04 J/m², against a bar of 0.45 and 0.54 for predicting no change"}}, "known_limit": "Against measurements of liquid metals on crystals with a gap, this method's works of separation did worse than predicting no change. They are those of ideal, clean faces, and can be many times the measured ones, above all on diamond, SiC and nitrides.", "warnings": ["Nothing tests how far the two crystals would react in time, or whether this interface could be grown. Other faces, endings or oxygen contents can give very different values."], "caution": "Some of these results are doubtful; see the notes after them.", "substrate": {"formula": "TiS3", "space_group": "P2_1/m", "lattice_lengths_A": [4.988, 3.403, 8.81], "face": "(001)", "cells_in_the_ending": 1, "outer_planes_before_relaxing": "S₂, Ti at 1.5 Å, S at 2.4 Å", "on_the_relaxed_bare_face": "each element's outermost atom lies at a depth of 0.0 Å for S and 1.5 Å for Ti", "hse06_gap_eV": 1.09, "r2scan_rvv10_gap_without_spin_orbit_coupling_eV": 0.49, "spin_orbit_coupling_included": false, "bare_ionisation_energy_eV": 5.85, "bare_electron_affinity_eV": 4.76}, "film": {"formula": "NiAl", "space_group": "Pm-3m", "lattice_lengths_A": [2.857, 2.857, 2.857], "face": "(110)", "cells_in_the_ending": 1, "outer_planes_before_relaxing": "NiAl, NiAl at 2.0 Å", "on_the_relaxed_bare_face": "each element's outermost atom lies at a depth of 0.0 Å for Al and 0.2 Å for Ni", "note": "The lattice lengths are the unstrained crystal's, and the bare levels the strained film's.", "bare_work_function_eV": 4.87}, "fit": "3 cells of NiAl(110) on 2 of TiS₃(001), with [1-11] along [100], in 33.9 Å² and 84 atoms; the film is strained by +0.8% and −2.8% in the plane and +0.9% along its normal", "values": {"electron_barrier_eV": 0.18, "hole_barrier_eV": 0.91, "work_of_separation_J_per_m2": 1.07, "shortest_distance_across_A": 2.23, "interface_dipole_eV": -0.07}, "standard_errors": {"electron_barrier_eV": 0.2, "hole_barrier_eV": 0.2, "interface_dipole_eV": 0.2}, "definitions": {"electron_barrier_eV": "The substrate's conduction edge less the Fermi level.", "hole_barrier_eV": "The Fermi level less the substrate's valence edge.", "work_of_separation_J_per_m2": "The energy to part the interface into two relaxed slabs, with the film still strained.", "shortest_distance_across_A": "The shortest distance between an atom of the substrate and one of the film.", "interface_dipole_eV": "How far joining raises the film's levels against the substrate's, from where a common vacuum level puts them.", "standard_errors": "Rough allowances for tied endings, a field in a slab, charge in r²SCAN's bands or a semimetal's gap on the k-mesh. They aren't statistical, and leave out the method's own error."}, "search": ["the learned potential PET-MAD, with D3's dispersion, relaxed 32 placings, and has a work of separation of 1.20 J/m² for this one", "TiS₃ ends, before relaxing and in one cell of its face, in S₂, Ti at 1.5 Å, S at 2.4 Å", "NiAl ends, before relaxing and in one cell of its face, in NiAl, NiAl at 2.0 Å"], "other_endings": [], "bonding": "shortest distance across 2.23 Å (Ni–S, the film's atom first); contacts within 1.17 times their covalent radii and 0.7 Å of both atoms' shortest: Ni–S 8.8 per nm² at 2.23–2.31 Å, Al–S 8.8 per nm² at 2.24–2.37 Å", "structure": {"cell_A": [[0.0, 4.988, 0.0], [-6.806, 0.0, 0.0], [0.0, 0.0, 50.4]], "symbols": "S S Ti S S Ti S S S S Ti S S Ti S S S S Ti S S Ti S S S S Ti S S Ti S S S S Ti S S Ti S S S S Ti S S Ti S S Ni Al Ni Al Ni Al Ni Al Ni Al Ni Al Ni Al Ni Al Ni Al Ni Al Ni Al Ni Al Ni Al Ni Al Ni Al Ni Al Ni Al Ni Al", "substrate_atoms": 48, "positions_from_the_learned_potential_A": [[-2.55, 4.88, 7.38], [-2.56, 1.92, 7.38], [-0.85, 0.9, 8.88], [-0.85, 3.4, 9.78], [-2.55, 0.9, 10.64], [-2.55, 3.39, 11.53], [-0.85, 2.37, 13.02], [-0.85, 4.4, 13.05], [-2.55, 1.03, 16.09], [-2.55, 3.06, 16.11], [-0.85, 2.03, 17.6], [-0.85, 4.53, 18.5], [-2.55, 2.03, 19.37], [-2.55, 4.53, 20.27], [-0.85, 3.51, 21.76], [-0.85, 0.55, 21.79], [-2.55, 2.17, 24.82], [-2.55, 4.2, 24.85], [-0.85, 3.17, 26.34], [-0.78, 0.75, 27.27], [-2.53, 3.19, 28.05], [-2.63, 0.75, 28.83], [-1.02, 4.84, 30.28], [-6.74, 2.25, 31.34], [-5.95, 4.88, 7.38], [-5.96, 1.92, 7.38], [-4.25, 0.9, 8.88], [-4.25, 3.4, 9.78], [-5.95, 0.9, 10.64], [-5.96, 3.39, 11.53], [-4.25, 2.37, 13.02], [-4.25, 4.4, 13.05], [-5.96, 1.03, 16.09], [-5.96, 3.06, 16.11], [-4.25, 2.03, 17.6], [-4.25, 4.53, 18.5], [-5.96, 2.03, 19.37], [-5.96, 4.53, 20.27], [-4.25, 3.51, 21.76], [-4.25, 0.55, 21.79], [-5.96, 2.17, 24.82], [-5.96, 4.2, 24.85], [-4.25, 3.17, 26.34], [-4.36, 0.68, 27.23], [-5.97, 3.23, 28.17], [-5.92, 0.9, 29.17], [-4.14, 4.58, 30.57], [-3.96, 2.07, 30.35], [-2.5, 1.18, 42.88], [-4.77, 0.35, 43.02], [-3.64, 4.5, 40.89], [-3.64, 2.0, 40.94], [-2.5, 1.17, 38.9], [-4.77, 0.34, 38.89], [-3.64, 4.47, 36.86], [-3.63, 1.98, 36.85], [-2.5, 1.13, 34.74], [-4.76, 0.31, 34.89], [-3.67, 4.51, 32.82], [-3.67, 1.99, 32.71], [-4.77, 2.84, 42.88], [-0.23, 2.01, 43.02], [-5.91, 1.17, 40.89], [-5.91, 3.67, 40.94], [-4.77, 2.83, 38.9], [-0.24, 2.0, 38.89], [-5.91, 1.16, 36.9], [-5.91, 3.66, 36.87], [-4.78, 2.8, 34.82], [-0.26, 2.01, 34.94], [-5.96, 1.13, 33.08], [-5.89, 3.71, 32.85], [-0.23, 4.5, 42.88], [-2.5, 3.67, 43.02], [-1.37, 2.84, 40.89], [-1.37, 0.34, 40.94], [-0.23, 4.5, 38.9], [-2.5, 3.67, 38.89], [-1.38, 2.86, 36.89], [-1.38, 0.35, 36.86], [-0.27, 4.5, 34.82], [-2.53, 3.65, 34.82], [-1.41, 2.74, 32.95], [-1.38, 0.28, 32.59]], "relaxed_positions_A": [[-2.55, 4.88, 7.38], [-2.56, 1.92, 7.38], [-0.85, 0.9, 8.88], [-0.85, 3.4, 9.78], [-2.55, 0.9, 10.64], [-2.55, 3.39, 11.53], [-0.85, 2.37, 13.02], [-0.85, 4.4, 13.05], [-2.55, 1.03, 16.09], [-2.55, 3.06, 16.11], [-0.85, 2.03, 17.6], [-0.85, 4.53, 18.5], [-2.55, 2.03, 19.37], [-2.55, 4.53, 20.27], [-0.85, 3.51, 21.76], [-0.85, 0.55, 21.79], [-2.55, 2.17, 24.82], [-2.55, 4.2, 24.85], [-0.85, 3.17, 26.34], [-0.78, 0.74, 27.28], [-2.53, 3.19, 28.05], [-2.64, 0.71, 28.84], [-0.99, 4.85, 30.28], [-6.74, 2.31, 31.33], [-5.95, 4.88, 7.38], [-5.96, 1.92, 7.38], [-4.25, 0.9, 8.88], [-4.25, 3.4, 9.78], [-5.95, 0.9, 10.64], [-5.96, 3.39, 11.53], [-4.25, 2.37, 13.02], [-4.25, 4.4, 13.05], [-5.96, 1.03, 16.09], [-5.96, 3.06, 16.11], [-4.25, 2.03, 17.6], [-4.25, 4.53, 18.5], [-5.96, 2.03, 19.37], [-5.96, 4.53, 20.27], [-4.25, 3.51, 21.76], [-4.25, 0.55, 21.79], [-5.96, 2.17, 24.82], [-5.96, 4.2, 24.85], [-4.25, 3.17, 26.34], [-4.35, 0.67, 27.22], [-5.96, 3.21, 28.15], [-5.91, 0.88, 29.2], [-4.14, 4.55, 30.54], [-3.94, 2.04, 30.35], [-2.52, 1.16, 42.91], [-4.79, 0.33, 43.06], [-3.66, 4.49, 40.92], [-3.66, 1.99, 40.98], [-2.52, 1.16, 38.94], [-4.79, 0.33, 38.93], [-3.65, 4.47, 36.88], [-3.64, 1.98, 36.86], [-2.52, 1.11, 34.73], [-4.77, 0.31, 34.89], [-3.69, 4.49, 32.81], [-3.69, 1.96, 32.7], [-4.79, 2.83, 42.91], [-0.25, 2.0, 43.06], [-5.93, 1.16, 40.92], [-5.93, 3.65, 40.98], [-4.79, 2.82, 38.94], [-0.25, 1.99, 38.93], [-5.92, 1.15, 36.93], [-5.92, 3.65, 36.89], [-4.79, 2.81, 34.8], [-0.27, 2.01, 34.97], [-6.0, 1.14, 33.08], [-5.9, 3.72, 32.85], [-0.25, 4.49, 42.91], [-2.52, 3.66, 43.06], [-1.39, 2.82, 40.92], [-1.39, 0.33, 40.98], [-0.25, 4.48, 38.94], [-2.52, 3.65, 38.93], [-1.39, 2.86, 36.92], [-1.4, 0.34, 36.88], [-0.29, 4.5, 34.81], [-2.54, 3.64, 34.83], [-1.4, 2.69, 32.97], [-1.4, 0.24, 32.58]], "largest_force_eV_per_A": 0.015}, "notes_on_the_results": {"warnings": ["The Fermi level has reached r²SCAN's own conduction band, whose carriers hold it back, so the barriers are less sure. The edges are read just behind the relaxed atoms.", "The joined cell has rearranged, moving an atom of S in TiS₃ by 1.4 Å, and another search could end elsewhere.", "The crystals have begun to react or mix, and the values include that. These atoms have lost at least half of their shortest bonds to their own crystal, and are bonded to the other: 1 S of TiS₃ (from S to Al) and 1 S of TiS₃ (from S to Ni)."]}, "run_times": ["structure search with the learned potential PET-MAD and D3 (84 atoms): 87 s on 16 vCPUs (AMD EPYC).", "r²SCAN+rVV10 potentials and edges of a bulk crystal in our DFT code (8 atoms): 4 s on 16 vCPUs (AMD EPYC).", "HSE06 band edges of a bulk crystal in our DFT code (8 atoms): 6 s on 16 vCPUs (AMD EPYC).", "r²SCAN+rVV10 relaxation of a slab in our DFT code, 3 runs (36 to 84 atoms): 42 to 605 s each on 16 vCPUs (AMD EPYC, Intel Xeon).", "r²SCAN+rVV10 single point of a slab in our DFT code, 3 runs (36 to 84 atoms): 31 to 336 s each on 16 vCPUs (AMD EPYC, Intel Xeon)."]}